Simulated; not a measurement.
{"subject": "Segregation of N to the Σ3 (112)[1-10] symmetric tilt boundary of Ir (fcc)", "series": ["Guests at the Σ3 (112)[1-10] symmetric tilt boundary of Ir (fcc), in which the guest changes", "N at the grain boundaries of Ir (fcc), in which the boundary changes", "N at the Σ3 (112)[1-10] symmetric tilt boundary of fcc metals, in which the host changes"], "method": "Plane-wave PAW r²SCAN, at a cutoff of 570 eV, with no spin–orbit coupling, zero-point energy or entropy. The periodic cell has 128 sites and one guest for every 0.72 nm² of the boundary, 8.6 Å from its images. Its size is fixed, and its second boundary, whose atoms are held, is 12.8 Å away. The learned potential PET-MAD proposed forms at the boundary from 53 starts. r²SCAN relaxed 6 of those forms, mostly the likeliest to be lowest. The perfect crystal, in a cell of 108 sites, was searched likewise. The starts had the guest both on sites and in holes, and an atom that it replaces goes to the perfect crystal. A guest beside a vacancy wasn't tried, and a large one may lie lower there. Relaxations ran to 0.015 eV/Å, looser than the program's default, on 5 k-points with a Gaussian smearing of 0.25 eV. Each energy is a single point on 31 k-points, at a smearing of 0.15 eV, with a search for lower electronic states, extrapolated to no smearing. In those the program solves a few k-points and interpolates to the rest, which isn't its default, and the search's trials take a coarser mesh. The other cells' meshes are about as dense. The other methods are such single points on r²SCAN's lowest structures, scaled to their own volume of Ir: PBEsol (480 eV, lengths × 0.9959) and RPBE (480 eV, lengths × 1.011). Neighbours are an element's atoms up to 1.25 times as far as its nearest. A segregation energy is a form's energy less that of the guest's lowest form in the perfect crystal, so a negative one means that the boundary binds it. Whether the guest would dissolve or precipitate isn't tested.", "known_errors": "In our tests on 14 cases in metals, twice the area moved the lowest segregation energy by 0.04 eV on average (6% of the mean size, and at most 0.20 eV), and the change in the work of separation by 0.05 eV on average (5% of the mean size, and at most 0.39 eV). Harder searches on other potentials found a form over 0.05 eV lower, in the bulk or at the boundary, in none of 40 random cases, and on the faces in 1 of 40.", "lab_check": "This sort missed its lab check, of segregation energies in metals. Differences between guests' enthalpies in one metal were off by 0.43 eV, or 139% of their measured size. The median of three of our higher-energy boundaries stood for a polycrystal. Ours is the lowest site's energy at 0 K, while a measurement is made hot, and averages over many sites.", "clean_boundary": {"method": "r²SCAN", "crystal": "fcc", "sigma": 3, "disorientation_deg": 60.0, "energy_J_m2": 0.97, "excess_volume_A": 0.23, "work_of_separation_J_m2": 4.98, "roomiest_hole_radius_A": 2.07, "roomiest_hole_radius_in_the_bulk_A": 1.92, "repeat_in_coincidence_cells": 1, "found_by": "A search of 2,336 trials on interatomic potentials, ranked by the learned PET-MAD, varied the grains' slide, the boundary's number of atoms and its repeat, at the crystal's composition. r²SCAN relaxed the lowest candidates, and this is the lowest of those that ended soundly, or the simplest that ties with it."}, "in_the_perfect_crystal": [{"form": "interstitial", "r²SCAN": {"nearest_site_of_the_clean_cell_A": 1.66, "guest_to_neighbours_A": {"Ir": [1.9, 1.9, 1.9, 1.9]}, "guest_Voronoi_volume_A3": 10.3, "largest_move_of_the_host_A": 0.24, "guest_Bader_charge_e": -0.93}}, {"form": "in place of Ir", "r²SCAN": {"site_without_the_guest": {"neighbours": "12 Ir at a mean 2.72 Å", "Voronoi_volume_A3": 14.2}, "guest_off_that_site_A": 1.07, "guest_to_neighbours_A": {"Ir": [1.96, 1.96, 1.96]}, "guest_Voronoi_volume_A3": 13.2, "largest_move_of_the_host_A": 0.06, "guest_Bader_charge_e": -0.76, "above_the_lowest_eV": 0.93}}], "at_the_boundary": [{"form": "interstitial, 0.2 Å from the plane", "such_places_per_nm2": 11.05, "r²SCAN": {"nearest_site_of_the_clean_cell_A": 1.65, "guest_to_neighbours_A": {"Ir": [1.95, 2.03, 2.08, 2.09, 2.09]}, "guest_Voronoi_volume_A3": 10.8, "largest_move_of_the_host_A": 0.34, "guest_Bader_charge_e": -0.93, "segregation_energy_eV": -0.65}}, {"form": "interstitial, 2.8 Å from the plane", "such_places_per_nm2": 11.05, "r²SCAN": {"nearest_site_of_the_clean_cell_A": 1.64, "guest_to_neighbours_A": {"Ir": [1.9, 1.9, 1.92, 1.92]}, "guest_Voronoi_volume_A3": 10.4, "largest_move_of_the_host_A": 0.29, "guest_Bader_charge_e": -0.91, "segregation_energy_eV": -0.56}}, {"form": "interstitial, 3.4 Å from the plane", "such_places_per_nm2": 11.05, "r²SCAN": {"nearest_site_of_the_clean_cell_A": 1.52, "guest_to_neighbours_A": {"Ir": [1.92, 1.92, 1.92, 1.93]}, "guest_Voronoi_volume_A3": 10.3, "largest_move_of_the_host_A": 0.41, "guest_Bader_charge_e": -0.9, "segregation_energy_eV": -0.55}}, {"form": "off its site, on the plane, with one Ir site left empty 1.6 Å away", "such_places_per_nm2": 11.05, "r²SCAN": {"site_without_the_guest": {"neighbours": "10 Ir at a mean 2.69 Å", "Voronoi_volume_A3": 15.2}, "guest_off_that_site_A": 1.57, "guest_to_neighbours_A": {"Ir": [1.98, 1.99, 1.99, 2.01]}, "guest_Voronoi_volume_A3": 13.3, "largest_move_of_the_host_A": 0.13, "guest_Bader_charge_e": -0.85, "segregation_energy_eV": -0.42}}, {"form": "interstitial, 0.9 Å from the plane", "such_places_per_nm2": 11.05, "r²SCAN": {"nearest_site_of_the_clean_cell_A": 1.72, "guest_to_neighbours_A": {"Ir": [1.93, 1.98, 1.98, 2.09, 2.09]}, "guest_Voronoi_volume_A3": 9.8, "largest_move_of_the_host_A": 0.23, "guest_Bader_charge_e": -0.97, "segregation_energy_eV": -0.21}}, {"form": "interstitial, 1.8 Å from the plane", "such_places_per_nm2": 11.05, "r²SCAN": {"nearest_site_of_the_clean_cell_A": 1.39, "guest_to_neighbours_A": {"Ir": [1.9, 1.92, 1.96, 1.96]}, "guest_Voronoi_volume_A3": 11.0, "largest_move_of_the_host_A": 0.57, "guest_Bader_charge_e": -0.9, "segregation_energy_eV": -0.1}}], "lowest_form": {"segregation_energy_eV": {"r²SCAN": -0.65, "PBEsol": -0.83, "RPBE": -0.59}, "agreement": "The methods agree on the sign. In r²SCAN, PBEsol and RPBE the boundary binds the guest. They span 0.24 eV, or 29% of the largest."}, "cohesion": {"method": "The cell is parted at the weakest cut that was found for the clean boundary (others may be as weak) by 13 Å of vacuum, with a dipole correction, and relaxed. The change in the work of separation is the guest's energy on the faces less that in its lowest form at the boundary (Rice and Wang's measure), so a positive one strengthens it and a negative one embrittles it. This is ideal brittle parting, with no plasticity, and it matters only as far as the guest gathers there. r²SCAN relaxed 4 of the potential's forms on the faces.", "lab_check": "This sort passed its lab check, of the sign of a guest's effect on cohesion in metals. Most of those measurements are loose, and the size of the change is unchecked.", "with_the_guest_in_its_lowest_form_on_or_just_under_either_face": {"form": "added, 1.2 Å beyond the outermost plane of a face", "r²SCAN": {"guest_to_neighbours_A": {"Ir": [1.82, 1.83]}, "largest_move_of_the_host_A": 0.18, "guest_Bader_charge_e": -0.72, "change_in_work_function_eV": 0.29, "segregation_energy_eV": -3.47}, "change_in_work_of_separation_eV_per_guest": {"r²SCAN": -2.82, "PBEsol": -2.75, "RPBE": -2.88}, "at_this_coverage": {"r²SCAN": {"J_m2": -0.62, "percent_of_the_clean_work": -12.5}}, "agreement": "The methods agree on the sign. In r²SCAN, PBEsol and RPBE it lowers the work of separation of the boundary. They span 0.13 eV, or 5% of the largest."}, "with_the_guest_left_where_that_cut_finds_it": {"form": "added, 0.8 Å beyond the outermost plane of a face", "r²SCAN": {"guest_to_neighbours_A": {"Ir": [1.97, 1.97, 1.97]}, "largest_move_of_the_host_A": 0.14, "guest_Bader_charge_e": -0.76, "change_in_work_function_eV": 0.17, "segregation_energy_eV": -2.65}, "change_in_work_of_separation_eV_per_guest": {"r²SCAN": -2.0, "PBEsol": -2.01, "RPBE": -2.07}, "at_this_coverage": {"r²SCAN": {"J_m2": -0.44, "percent_of_the_clean_work": -8.9}}, "agreement": "The methods agree on the sign. In r²SCAN, PBEsol and RPBE it lowers the work of this parting, which isn't the easiest. They span 0.07 eV, or 3% of the largest."}}, "structure": {"about": "The lowest form at the boundary, relaxed in r²SCAN, in Å, from the guest outwards. The boundary is normal to z.", "cell": [[5.438, 6.66, 0.0], [-5.438, 6.66, 0.0], [0.0, 0.0, 25.569]], "atoms": "N 0.00 0.00 0.00; Ir 0.00 1.94 0.25; Ir 0.00 -0.63 1.93; Ir 0.00 -1.92 -0.80; Ir -1.38 0.42 -1.51; Ir 1.38 0.42 -1.51; Ir -2.75 1.68 0.37; Ir 2.75 1.68 0.37; Ir -2.71 -0.58 1.84; Ir 2.71 -0.58 1.84; Ir -2.72 -1.78 -0.74; Ir 2.73 -1.78 -0.74; Ir -1.37 -2.84 1.23; Ir 1.37 -2.84 1.23; Ir -1.36 1.62 2.68; Ir 1.37 1.62 2.68; Ir 0.00 2.68 -2.28; Ir -1.37 -1.84 -3.07; Ir 1.37 -1.84 -3.07; Ir 0.00 0.42 -3.88; Ir -1.39 3.86 1.26; Ir 1.39 3.86 1.26; Ir -2.72 2.63 -2.21; Ir 2.72 2.62 -2.21; Ir -4.08 0.41 -1.54; Ir 4.09 0.41 -1.54; Ir -1.36 -0.60 4.24; Ir 1.36 -0.61 4.24; Ir 0.00 -2.82 3.55; Ir 0.00 -4.05 -2.25; Ir -2.71 0.41 -3.86; Ir 2.72 0.41 -3.87; Ir 0.00 4.90 -0.72; Ir 0.00 -5.01 0.36; Ir -4.08 1.59 2.68; Ir 4.08 1.59 2.68; Ir 0.00 3.83 3.55; Ir -2.71 -2.82 3.55; Ir 2.72 -2.82 3.55; Ir 0.00 1.59 5.05; Ir -1.36 2.64 -4.60; Ir 1.37 2.64 -4.60; Ir 0.00 -1.81 -5.41; Ir -1.36 4.85 -3.04; Ir 1.36 4.85 -3.04; Ir -4.08 -0.61 4.24; Ir 4.08 -0.61 4.24; Ir -2.72 1.59 5.05; Ir 2.72 1.59 5.05; Ir -1.36 -4.04 -4.60; Ir 1.36 -4.04 -4.60; Ir -2.72 -1.81 -5.41; Ir 2.73 -1.81 -5.41; Ir 0.00 6.08 1.84; Ir -1.36 0.41 -6.21; Ir 1.36 0.41 -6.21; Ir 0.00 -0.63 6.58; Ir -1.35 -2.86 5.88; Ir 1.36 -2.86 5.88; Ir -1.36 3.80 5.88; Ir 1.36 3.80 5.88; Ir 0.00 -5.06 5.05; Ir -2.72 -0.63 6.59; Ir 2.73 -0.63 6.59; Ir 0.00 4.85 -5.42; Ir 0.00 -6.26 -3.89; Ir 0.00 2.65 -6.94; Ir -4.08 0.41 -6.22; Ir 4.08 0.41 -6.22; Ir -1.36 1.58 7.40; Ir 1.36 1.58 7.40; Ir -2.72 2.64 -6.95; Ir 2.72 2.64 -6.95; Ir 0.00 -4.02 -6.94; Ir -1.36 -1.80 -7.75; Ir 1.36 -1.80 -7.75; Ir 0.00 0.42 -8.57; Ir -4.07 1.58 7.40; Ir 4.08 1.58 7.40; Ir 0.00 -2.87 8.23; Ir 0.00 6.03 6.58; Ir -2.71 0.42 -8.57; Ir 2.72 0.42 -8.57; Ir -1.36 -0.66 8.91; Ir 1.36 -0.66 8.91; Ir 0.00 3.79 8.23; Ir -2.71 -2.87 8.22; Ir 2.72 -2.87 8.22; Ir -1.36 4.86 -7.76; Ir 1.36 4.86 -7.76; Ir -1.35 2.64 -9.27; Ir 1.36 2.64 -9.27; Ir -4.08 -0.66 8.92; Ir 4.08 -0.66 8.92; Ir 0.01 1.56 9.77; Ir -1.36 -4.02 -9.27; Ir 1.36 -4.02 -9.27; Ir -2.71 1.56 9.77; Ir 2.72 1.56 9.77; Ir 0.01 -1.79 -10.12; Ir 0.00 -6.24 -8.58; Ir -2.71 -1.79 -10.13; Ir 2.73 -1.79 -10.13; Ir 0.01 -5.10 9.77; Ir -1.35 0.41 -10.95; Ir 1.36 0.41 -10.95; Ir -1.36 -2.91 10.61; Ir 1.36 -2.91 10.61; Ir 0.01 4.87 -10.13; Ir 0.01 -0.67 11.23; Ir -1.36 3.75 10.61; Ir 1.36 3.75 10.61; Ir -2.71 -0.67 11.23; Ir 2.72 -0.67 11.23; Ir -4.07 0.41 -10.95; Ir 4.08 0.41 -10.95; Ir 0.01 2.66 -11.59; Ir -2.71 2.66 -11.59; Ir 2.72 2.66 -11.59; Ir -1.35 1.49 12.07; Ir 1.36 1.49 12.07; Ir 0.00 -4.00 -11.59; Ir -1.35 -1.84 -12.42; Ir 1.36 -1.84 -12.42; Ir 0.01 5.99 11.23; Ir -4.07 1.49 12.07; Ir 4.08 1.49 12.07; Ir -1.36 4.82 -12.42; Ir 1.36 4.82 -12.42"}, "run_times": ["relaxations with the learned potential PET-MAD, which propose the guest's sites, 3 runs (108 to 128 atoms): 73 to 343 s each on 16 vCPUs (AMD EPYC).", "r²SCAN relaxation, 3 runs (108 to 109 atoms): 135 to 290 s each on 8 vCPUs (AMD EPYC).", "r²SCAN single point, with a search for lower electronic states, in the DFT code (108 atoms): 302 s on 16 vCPUs (AMD EPYC).", "r²SCAN single point, with a search for lower electronic states, in the DFT code, 12 runs (109 to 129 atoms): 39 to 84 s each on one H200.", "r²SCAN single point, with a search for lower electronic states, in the DFT code (108 atoms): 45 s on one H100.", "PBEsol stresses of the perfect crystal, for its lattice, in the DFT code (1 atoms): 5 s on 16 vCPUs (AMD EPYC).", "PBEsol single point, with a search for lower electronic states, in the DFT code (109 atoms): 26 s on one H100.", "PBEsol single point, with a search for lower electronic states, in the DFT code, 6 runs (108 to 129 atoms): 21 to 35 s each on one H200.", "RPBE stresses of the perfect crystal, for its lattice, in the DFT code (1 atoms): 5 s on 16 vCPUs (AMD EPYC).", "RPBE single point, with a search for lower electronic states, in the DFT code, 7 runs (108 to 129 atoms): 22 to 47 s each on one H200.", "r²SCAN relaxation, 14 runs (128 to 129 atoms): 12 to 23 s each on one H200.", "r²SCAN relaxation (128 atoms): 407 s on 16 vCPUs (AMD EPYC)."]}